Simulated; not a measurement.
{"formula": "TiAuZn", "space_group": "P6_3/mmc", "property": "magnetic ground state among collinear orders", "method": {"name": "r²SCAN", "program": "dft", "known_error": "On metals with no moment on V to Ni or in an f shell in our tests, it told rightly whether a magnet has a net moment or is an antiferromagnet in 4 of 7, gave moments to 7 of 18 that have no magnetic order, and made weak magnets' moments several times too large. Its competing phases and elements may have used any of our builds. Put on one zero, their energies agreed within 0.13 meV per atom in nine of ten, but about one magnetic run in fifty ended in another state."}, "notes": ["The moments are spins alone, and a site's is that within a sphere whose radius is about 0.4 of its atom's shortest bond.", "The values with spin–orbit coupling rest on a further run, with no atom moved and the spins started along c. All the others leave it out."], "caution": "Some of these results are doubtful; see the notes after them.", "values": {"magnetic_order": "antiferromagnetic", "kind_of_order_is_decided_in_this_method": true, "net_moment_μB_per_formula_unit": 0.0, "site_moments_μB": {"Ti": [0.56, -0.56]}, "with_spin_orbit": {"sizes_of_spin_moments_μB": {"Ti": 0.55}}, "without_it_on_the_same_k_points": {"sizes_of_spin_moments_μB": {"Ti": 0.56}}, "list_of_orders": [{"order": "the ground state's order (spins opposed in half of the Ti–Ti pairs at 2.79 Å and 2/3 at 4.43 Å)", "energy_meV_per_magnetic_atom": -2.2}, {"order": "spins opposed in half of the Ti–Ti pairs at 2.79 Å and none at 4.43 Å", "energy_meV_per_magnetic_atom": -0.6}, {"order": "spins opposed in none of the Ti–Ti pairs at 2.79 Å and 2/3 at 4.43 Å (0.8 μB on Ti)", "energy_meV_per_magnetic_atom": -0.5}, {"order": "parallel spins (0.7 μB on Ti)", "energy_meV_per_magnetic_atom": 0}]}, "structure": {"cell": {"a": 4.431, "c": 5.586}, "sites": [["Ti", "2a", 0, 0, 0], ["Au", "2c", "1/3", "2/3", 0.25], ["Zn", "2d", "1/3", "2/3", 0.75]], "relaxed_in": "r²SCAN", "starting_structure": "a guess, made by putting other elements into another crystal's structure, and relaxing or resizing it with learned potentials"}, "ground_state": {"method": "r²SCAN", "program": "dft", "energy_above_hull_meV_per_atom": 0}, "notes_on_the_results": {"notes": ["By their coarse meshes of k-points, the list's energies can be several meV off.", "Spins are opposed in half of the Ti–Ti pairs at 2.79 Å. The spins form (101) layers 1.6 Å apart, two up and two down. Only some starts reach its moments, and DFT often gives such a metal moments that the real one lacks, so this one's may not be real.", "This is the lowest state found from 15 collinear starts. The list's distances and energies, per Ti, are from rougher runs with fewer k-points, on one structure close to the final one. With the two compared states relaxed and with the full k-points, this state lies 9.3 meV per Ti below the state without moments.", "In its magnetic order, a distortion shifts atoms by up to 0.03 Å, which is averaged out in the structure that is given."]}}